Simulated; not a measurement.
{"series": "Paramagnetic pairs with Te on a site of Si in silicon, at the charge 0", "what_changes": "its partner (a small v is a vacancy)", "about": "These values are gathered from the members' own records, and the series may have further members that aren't given here. A pair of members is compared in the methods that have both. The methods disagree on it if two put it in opposite orders, each by more than any stated margin, and it's otherwise too close to tell if one is within that margin. Signs are counted likewise. A percentage is null where the mean size is within the margin. Agreement between methods doesn't show that they're right.", "quantities": [{"quantity": "the principal hyperfine coupling of ²⁹Si, for the shell and along the axis where it's largest in HSE06, in MHz", "methods_and_checks": ["These are calculated by DFT in VASP, in HSE06, a dielectric-dependent PBE0, r²SCAN and PBEsol, all at HSE06's static structure, with no spin–orbit coupling. Even in the hybrids, a small isotropic part can be off by tens of per cent or more for that reason, as each record's tests on radicals show. Each cell has one k-point. For the same spin density a coupling goes as 1/S. Against measured couplings, HSE06's median error in size was 7% for nuclei other than transition-metal guests' own, which passed our check, and 39% for those, which missed it: d³ and d⁵ ions were too small, and the d⁷ and d⁸ ions of Co, Ni and Cu too large."], "members": [{"member": "Al_Si, S = 1/2", "note": "its spin is spread widely. In PBEsol this coupling differs between the one k-point and a mesh by 19% of the larger.", "HSE06": -29.2}, {"member": "Au_Si, S = 1/2", "note": "its own record has a further note. The energy changes little in HSE06 as the spin is shared otherwise among its atoms, so a real centre may share it otherwise, or show an average.", "HSE06": -218.0, "DD-PBE0": -190.0, "r²SCAN": -211.0, "PBEsol": -151.0}, {"member": "B_Si, S = 1/2", "note": "its one k-point may be rough; its spin is spread widely. In PBEsol this coupling differs between the one k-point and a mesh by 28% of the larger.", "HSE06": -24.3}, {"member": "Bi_Si, S = 1/2", "note": "its spin is spread widely", "HSE06": -30.6, "DD-PBE0": -26.4, "r²SCAN": -39.3, "PBEsol": -22.2}, {"member": "F_i, S = 1/2", "note": "its one k-point may be rough; its spin is spread widely. In PBEsol this coupling differs between the one k-point and a mesh by 49% of the larger.", "HSE06": -32.7}, {"member": "Ga_Si, S = 1/2", "note": "its one k-point may be rough; its spin is spread widely. In PBEsol this coupling differs between the one k-point and a mesh by 21% of the larger.", "HSE06": -25.1}, {"member": "In_Si, S = 1/2", "note": "its spin is spread widely. In PBEsol this coupling differs between the one k-point and a mesh by 16% of the larger.", "HSE06": -29.2}, {"member": "Sb_Si, S = 1/2", "note": "its spin is spread widely", "HSE06": -31.2}, {"member": "v_Si, S = 1", "note": "another state is close", "HSE06": -240.0, "DD-PBE0": -216.0, "r²SCAN": -242.0, "PBEsol": -197.0}]}]}